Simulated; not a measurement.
{"formula": "CaSc2Ni3", "space_group": "P4/mmm", "property": "orbital make-up of the electronic states", "method": {"name": "r²SCAN, with Löwdin's projections of the states", "program": "our DFT code", "known_error": "In our tests on 61 crystals, our DFT code and VASP agreed within 0.05 eV on a centre and 1 point on a share nine times in ten, but another choice of orbitals often changes a share by 10 to 60% of itself, and typically moves a centre by 0.1 eV, or by 0.3 for an early metal's d and 0.7 for a metal's p."}, "notes": ["Our DFT code projects the states on free atoms' orbitals, made orthogonal by Löwdin's method, and our own script averages over energy, so counts and shares are approximate.", "A shell's centre is the mean energy of the middle 80% of its filled states, over all its element's atoms, and its marks are the means around their 10% and 90% points. Its count includes its share of the bonds, so a formally empty shell has one too.", "Energies are from the Fermi level, and states are counted down to −12 eV, or −17 for Sc 3d. A shell may have gaps between its marks, so its centre is a mean and needn't be a level. Weight in a distant band can pull a mark far out, and the centre too.", "Densities of states are of both spins, and are converged to about 5%, except beside narrow peaks and in dips. Those at the Fermi level are averaged over about 0.1 eV, so beside a steep edge they take in its tail.", "The rest of the states lies in shells that aren't named, such as most elements' outer s, or in no orbital, as between the atoms. Most metals' empty p shells aren't projected on, so their neighbours' counts and shares take in part of that weight.", "The empty d shell of Ca is projected on for the shares, and not for the counts.", "The d shells of Ca and Sc are wide enough to take in part of the neighbours' states, so their weight in the filled states and at the Fermi level can be too high."], "structure": {"cell": {"a": 3.21, "c": 9.841}, "sites": [["Ca", "1a", 0, 0, 0], ["Sc", "2g", 0, 0, 0.3415], ["Ni", "1d", 0.5, 0.5, 0.5], ["Ni", "2h", 0.5, 0.5, 0.207]], "relaxed_in": "r²SCAN", "starting_structure": "a guess, made by putting other elements into a known structure and scaling its cell"}, "values": {"filled_shells": {"Sc 3d": {"electrons_per_atom": 2.0, "centre_eV": -2.11, "lower_mark_eV": -3.5, "upper_mark_eV": -0.4}, "Ni 3d": {"electrons_per_atom": 9.0, "centre_eV": -1.83, "lower_mark_eV": -2.6, "upper_mark_eV": -1.1}}, "states_at_the_fermi_level_per_eV_per_atom": 0.63, "mean_states_per_eV_per_atom_in_ranges_from_the_fermi_level": {"−1.5 to 0 eV": 1.11, "−0.3 to 0 eV": 0.66, "0 to 0.3 eV": 0.65, "0 to 1.5 eV": 0.73}, "shares_at_the_fermi_level_percent": {"Ni 3d": 32, "Sc 3d": 30, "Ca 3d": 11, "the rest": 27}, "states_at_the_fermi_level_per_eV_per_atom_of_its_element": {"Ca 3d": 0.42, "Sc 3d": 0.57, "Ni 3d": 0.41}}, "ground_state": {"method": "r²SCAN", "program": "our DFT code", "energy_above_hull_meV_per_atom": 100, "magnetic_order": "none"}, "notes_on_the_results": {"notes": ["Within 1.5 eV of the Fermi level the density of states, per eV and atom and averaged over about 0.1 eV, is highest (3.58) at the lower end of that range. Within 1.5 eV of the Fermi level it is lowest (0.52) at −0.55 eV."]}, "run_times": {"this_property": ["Our DFT code, r²SCAN single point with density of states, 2 runs (6 atoms, 484 k-points, 2,800-point k-mesh for the density of states): 21 to 22 s each on 4 vCPUs (AMD EPYC).", "Of these, the runs added for the analysis of the shells (methods run: r²SCAN) used 84 vCPU-seconds.", "Of these, the runs added for the analysis of the Fermi level (methods run: r²SCAN) used 88 vCPU-seconds.", "A calculation may also rest on runs that weren't added for it."]}}